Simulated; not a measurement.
{"material": "P6₃/mmc Pr(0001) on Fm-3m Rb₂PtCl₆(110)", "family": "metals on semiconductors and insulators", "design": {"substrate": "Rb2PtCl6", "film": "Pr", "fit": 1}, "method": "One abrupt interface between two stoichiometric slabs in vacuum, at 0 K, with the film strained to the substrate. Indices are on the axes of each space group's standard setting. Each crystal was relaxed beforehand in r²SCAN+rVV10 in VASP. The learned potential PET-MAD ranked its faces and endings, and with D3 chose the arrangement, and but for magnetic metals and some other magnets set the film's thinning and inner displacements and each slab's far face, which DFT holds as they are. r²SCAN+rVV10 in our DFT code (PAW, 480 eV, dipole correction) relaxed up to 6 Å on each side of the interface, and the same atoms of each slab alone, for up to three pairs of endings. The values are those of the pair with the highest work of separation less the cost of its two cuts, which is the potential's less what the bare slabs gain in DFT. Band edges are those of the unstrained bulk crystals in HSE06, plus any spin–orbit shift from r²SCAN in VASP, lined up by the atoms' potentials in each slab's middle, and followed to the interface along any field there.", "check_against_measurements": {"summary": "The barriers were compared with published measurements on 249 pairs, whatever face was measured and with a pair's two barriers related by its measured gap, and were 0.45 eV off for electrons and 0.53 for holes (root mean square), with the largest misses on wide gaps. Their differences between two substrates under one metal beat predicting none, though for electrons only narrowly without the gaps of over 5 eV, but those between two metals on one substrate didn't: they were 0.44 eV off against 0.38, though 70% of those measured at 0.2 eV or more had the right sign. The works were compared with those of 62 pairs, mostly from liquid drops on ceramics or glass and then raised by 28% (the median by which the solid metals' calculated surface energies exceed their liquids' measured surface tensions), and were 0.76 J/m² too high on average, most of all on nitrides, SiC and diamond, and their differences were worse than predicting none (1.04 against 0.54 J/m²). The dipole is unchecked. Where two metals' barriers were calculated to differ by 0.65 eV or more, the measured difference was typically a third of that, so a ranking of metals is the calculation's, and may not hold in real contacts. The 25 electron barriers that were calculated at 0.6 eV or less, with 1.5 eV or more for holes, were 0.5 eV too low on average. About a fifth of the library was added after this comparison: most of its magnets, ordered alloys and semimetals, every crystal of over 24 atoms, and those with Pr, Nd or a noble gas. Eleven electron barriers with those metals, seven of them Cr's, were then 0.77 eV off, or 0.43 without Cr on BN, which was 2.2 eV too low. Three more were stopped unfinished.", "properties": {"electron barrier": {"bar": "missed, with an error in a change of substrate of 0.63 eV, against a bar of 0.40 and 1.31 for predicting no change", "least_change_taken_as_resolved": "0.65 eV"}, "hole barrier": {"bar": "missed, with an error in a change of substrate of 0.80 eV, against a bar of 0.40 and 1.71 for predicting no change", "least_change_taken_as_resolved": "0.8 eV"}}, "failed": {"a barrier's change between two metals on one substrate": "an error of 0.44 eV, against a bar of 0.40 and 0.38 for predicting no change", "work of separation": "an error in a change of 1.04 J/m², against a bar of 0.45 and 0.54 for predicting no change"}}, "known_limit": "Against measurements of liquid metals on crystals with a gap, this method's works of separation did worse than predicting no change. They are those of ideal, clean faces, and can be many times the measured ones, above all on diamond, SiC and nitrides. Our DFT code often warns that a k-mesh, which is shifted off Γ, lacks the crystal's symmetry. For 107 bulk crystals with that warning, the HSE06 gaps were within 0.1 eV of VASP's. Its effect on the slabs is untested.", "warnings": ["The 4f electrons of Pr are held in the core, as for a trivalent atom, by pslibrary's PAW files with an added f projector that was set by agreement with VASP.", "Nothing tests how far the two crystals would react in time, or whether this interface could be grown. Other faces, endings or oxygen contents can give very different values."], "caution": "Some of these results are doubtful; see the notes after them.", "substrate": {"formula": "Rb2PtCl6", "space_group": "Fm-3m", "lattice_lengths_A": [9.836, 9.836, 9.836], "face": "(110)", "cells_in_the_ending": 1, "outer_planes_before_relaxing": "Cl₂, Rb₂PtCl₂ at 1.6 Å (the cut goes through a plane of Cl₄, and leaves it partly filled, with Cl₂)", "on_the_relaxed_bare_face": "each element's outermost atom lies at a depth of 0.0 Å for Cl, 1.6 Å for Pt and 1.7 Å for Rb", "hse06_gap_eV": 3.02, "r2scan_rvv10_gap_without_spin_orbit_coupling_eV": 2.03, "spin_orbit_coupling_included": true, "bare_ionisation_energy_eV": 7.93, "bare_electron_affinity_eV": 4.92}, "film": {"formula": "Pr", "space_group": "P6_3/mmc", "lattice_lengths_A": [3.727, 3.727, 11.948], "face": "(0001)", "cells_in_the_ending": 1, "outer_planes_before_relaxing": "Pr, Pr at 3.0 Å", "note": "The lattice lengths are the unstrained crystal's, and the bare levels the strained film's.", "bare_work_function_eV": 3.31}, "fit": "11 cells of Pr(0001) on 2 of Rb₂PtCl₆(110), with [5-4-10] along [001], in 136.8 Å² and 152 atoms; the film is strained by +5.0% and −1.5% in the plane and −2.1% along its normal", "values": {"electron_barrier_eV": 0.39, "hole_barrier_eV": 2.62, "work_of_separation_J_per_m2": 2.1, "shortest_distance_across_A": 2.84, "interface_dipole_eV": -2.0}, "standard_errors": {"electron_barrier_eV": 0.2, "hole_barrier_eV": 0.2, "interface_dipole_eV": 0.2}, "definitions": {"electron_barrier_eV": "The substrate's conduction edge less the Fermi level.", "hole_barrier_eV": "The Fermi level less the substrate's valence edge.", "work_of_separation_J_per_m2": "The energy to part the interface into two relaxed slabs, with the film still strained.", "shortest_distance_across_A": "The shortest distance between an atom of the substrate and one of the film.", "interface_dipole_eV": "How far joining raises the film's levels against the substrate's, from where a common vacuum level puts them.", "standard_errors": "Rough allowances for tied endings, a field in a slab, charge in r²SCAN's bands or a semimetal's gap on the k-mesh. They aren't statistical, and leave out the method's own error."}, "search": ["the learned potential PET-MAD, with D3's dispersion, relaxed 32 placings, and has a work of separation of 2.20 J/m² for this one", "Rb₂PtCl₆ ends, before relaxing and in one cell of its face, in Cl₂, Rb₂PtCl₂ at 1.6 Å (the cut goes through a plane of Cl₄, and leaves it partly filled, with Cl₂)", "Pr ends, before relaxing and in one cell of its face, in Pr, Pr at 3.0 Å", "the potential has no spin, and was given La in place of Pr"], "other_endings": [], "bonding": "shortest distance across 2.84 Å (Pr–Cl, the film's atom first); contacts within 1.17 times their covalent radii and 0.7 Å of both atoms' shortest: Pr–Cl 17.5 per nm² at 2.84–3.29 Å", "structure": {"cell_A": [[0.0, 9.836, 0.0], [-13.91, 0.0, 0.0], [0.0, 0.0, 44.8]], "symbols": "Cl Cl Rb Rb Pt Cl Cl Cl Cl Cl Cl Rb Rb Pt Cl Cl Cl Cl Cl Cl Rb Rb Pt Cl Cl Cl Cl Cl Cl Rb Rb Pt Cl Cl Cl Cl Cl Cl Rb Rb Pt Cl Cl Cl Cl Cl Cl Rb Rb Pt Cl Cl Cl Cl Cl Cl Rb Rb Pt Cl Cl Cl Cl Cl Cl Rb Rb Pt Cl Cl Cl Cl Cl Cl Rb Rb Pt Cl Cl Cl Cl Cl Cl Rb Rb Pt Cl Cl Cl Cl Cl Cl Rb Rb Pt Cl Cl Cl Cl Cl Cl Rb Rb Pt Cl Cl Cl Cl Pr Pr Pr Pr Pr Pr Pr Pr Pr Pr Pr Pr Pr Pr Pr Pr Pr Pr Pr Pr Pr Pr Pr Pr Pr Pr Pr Pr Pr Pr Pr Pr Pr Pr Pr Pr Pr Pr Pr Pr Pr Pr Pr Pr", "substrate_atoms": 108, "positions_from_the_learned_potential_A": [[-5.15, 4.91, 6.64], [-1.81, 4.92, 6.64], [-6.95, 7.22, 8.37], [-6.95, 2.61, 8.37], [-3.48, 4.92, 8.26], [-3.48, 2.58, 8.27], [-3.48, 7.26, 8.26], [-1.84, 4.92, 9.94], [-5.11, 4.92, 9.94], [-1.64, 9.83, 10.06], [-5.32, 0.0, 10.06], [-3.48, 2.47, 11.75], [-3.48, 7.37, 11.74], [-6.95, 0.0, 11.73], [-6.95, 7.5, 11.75], [-6.95, 2.33, 11.74], [-5.31, 0.0, 13.38], [-1.65, 0.0, 13.38], [-5.13, 4.92, 13.56], [-1.83, 4.92, 13.56], [-6.95, 7.38, 15.21], [-6.95, 2.46, 15.21], [-3.48, 4.92, 15.21], [-3.48, 2.58, 15.21], [-3.48, 7.25, 15.21], [-1.83, 4.92, 16.86], [-5.13, 4.92, 16.86], [-1.65, 0.0, 17.04], [-5.31, 0.0, 17.04], [-3.48, 2.46, 18.69], [-3.48, 7.38, 18.69], [-6.95, 0.0, 18.69], [-6.95, 7.5, 18.69], [-6.95, 2.33, 18.69], [-5.31, 0.0, 20.34], [-1.65, 0.0, 20.34], [-5.13, 4.92, 20.52], [-1.83, 4.92, 20.52], [-6.99, 7.41, 21.93], [-6.93, 2.44, 21.95], [-3.48, 4.93, 22.16], [-3.41, 2.58, 22.12], [-3.54, 7.28, 22.08], [-1.81, 5.05, 23.88], [-5.19, 4.83, 23.85], [-1.67, 9.54, 24.43], [-5.33, 0.4, 24.2], [-3.18, 2.5, 25.23], [-4.0, 7.47, 25.13], [-6.83, 0.28, 25.93], [-6.08, 7.1, 27.69], [-7.51, 3.64, 27.7], [-4.99, 0.78, 27.53], [-1.88, 8.11, 27.5], [-12.1, 4.91, 6.64], [-8.77, 4.92, 6.64], [-13.91, 7.22, 8.37], [-13.91, 2.61, 8.37], [-10.43, 4.92, 8.26], [-10.43, 2.58, 8.27], [-10.44, 7.26, 8.26], [-8.79, 4.92, 9.94], [-12.07, 4.92, 9.94], [-8.59, 9.83, 10.06], [-12.27, 0.0, 10.06], [-10.43, 2.47, 11.75], [-10.43, 7.37, 11.74], [-13.91, 0.0, 11.73], [-13.91, 7.5, 11.75], [-13.91, 2.33, 11.74], [-12.26, 0.0, 13.38], [-8.6, 0.0, 13.38], [-12.08, 4.92, 13.56], [-8.78, 4.92, 13.56], [-13.91, 7.38, 15.21], [-13.91, 2.46, 15.21], [-10.43, 4.92, 15.21], [-10.43, 2.58, 15.21], [-10.43, 7.25, 15.21], [-8.78, 4.92, 16.86], [-12.08, 4.92, 16.86], [-8.6, 0.0, 17.04], [-12.26, 0.0, 17.04], [-10.43, 2.46, 18.69], [-10.43, 7.38, 18.69], [-13.91, 0.0, 18.69], [-13.91, 7.5, 18.69], [-13.91, 2.33, 18.69], [-12.26, 0.0, 20.34], [-8.6, 0.0, 20.34], [-12.08, 4.92, 20.52], [-8.78, 4.92, 20.52], [-0.05, 7.42, 21.99], [-13.88, 2.43, 21.97], [-10.43, 4.92, 22.18], [-10.41, 2.57, 22.17], [-10.46, 7.27, 22.15], [-8.73, 4.96, 23.88], [-12.11, 4.87, 23.89], [-8.46, 9.69, 24.35], [-12.42, 0.19, 24.68], [-10.17, 2.45, 25.34], [-10.54, 7.37, 25.29], [-0.12, 9.13, 26.08], [-13.37, 5.34, 27.71], [-1.1, 2.03, 27.76], [-12.29, 8.83, 27.73], [-8.56, 9.82, 27.63], [-1.18, 1.85, 38.16], [-0.8, 9.57, 35.42], [-3.29, 9.61, 32.28], [-0.59, 9.55, 29.68], [-3.71, 4.53, 38.16], [-3.33, 2.41, 35.42], [-5.81, 2.46, 32.35], [-3.25, 2.32, 29.69], [-2.45, 8.11, 38.16], [-2.06, 5.99, 35.42], [-4.5, 6.0, 32.27], [-1.76, 5.88, 29.51], [-7.5, 3.64, 38.16], [-7.12, 1.52, 35.42], [-9.59, 1.54, 32.37], [-6.99, 1.41, 29.69], [-6.24, 7.22, 38.16], [-5.86, 5.1, 35.42], [-8.3, 5.14, 32.39], [-5.71, 4.94, 29.63], [-4.98, 0.96, 38.16], [-4.59, 8.67, 35.42], [-7.01, 8.7, 32.39], [-4.36, 8.53, 29.59], [-11.3, 2.75, 38.16], [-10.92, 0.63, 35.42], [-13.39, 0.64, 32.39], [-10.76, 0.56, 29.73], [-10.03, 6.32, 38.16], [-9.65, 4.2, 35.42], [-12.14, 4.23, 32.41], [-9.48, 4.13, 29.79], [-8.77, 0.06, 38.16], [-8.39, 7.78, 35.42], [-10.84, 7.87, 32.39], [-8.19, 7.69, 29.69], [-13.83, 5.43, 38.16], [-13.44, 3.31, 35.42], [-2.01, 3.33, 32.31], [-13.24, 3.19, 29.71], [-12.56, 9.0, 38.16], [-12.18, 6.88, 35.42], [-0.79, 6.94, 32.32], [-11.97, 6.75, 29.8]], "relaxed_positions_A": [[-5.15, 4.91, 6.64], [-1.81, 4.92, 6.64], [-6.95, 7.22, 8.37], [-6.95, 2.61, 8.37], [-3.48, 4.92, 8.26], [-3.48, 2.58, 8.27], [-3.48, 7.26, 8.26], [-1.84, 4.92, 9.94], [-5.11, 4.92, 9.94], [-1.64, 9.83, 10.06], [-5.32, 0.0, 10.06], [-3.48, 2.47, 11.75], [-3.48, 7.37, 11.74], [-6.95, 0.0, 11.73], [-6.95, 7.5, 11.75], [-6.95, 2.33, 11.74], [-5.31, 0.0, 13.38], [-1.65, 0.0, 13.38], [-5.13, 4.92, 13.56], [-1.83, 4.92, 13.56], [-6.95, 7.38, 15.21], [-6.95, 2.46, 15.21], [-3.48, 4.92, 15.21], [-3.48, 2.58, 15.21], [-3.48, 7.25, 15.21], [-1.83, 4.92, 16.86], [-5.13, 4.92, 16.86], [-1.65, 0.0, 17.04], [-5.31, 0.0, 17.04], [-3.48, 2.46, 18.69], [-3.48, 7.38, 18.69], [-6.95, 0.0, 18.69], [-6.95, 7.5, 18.69], [-6.95, 2.33, 18.69], [-5.31, 0.0, 20.34], [-1.65, 0.0, 20.34], [-5.13, 4.92, 20.52], [-1.83, 4.92, 20.52], [-7.01, 7.36, 22.0], [-6.96, 2.49, 22.02], [-3.5, 4.92, 22.2], [-3.43, 2.58, 22.13], [-3.55, 7.26, 22.1], [-1.83, 5.01, 23.94], [-5.26, 4.81, 23.91], [-1.73, 9.53, 24.38], [-5.37, 0.33, 24.1], [-3.29, 2.46, 25.23], [-4.05, 7.45, 25.15], [-6.92, 0.21, 25.81], [-6.14, 6.98, 27.67], [-7.52, 3.51, 27.66], [-5.11, 0.61, 27.49], [-1.92, 8.0, 27.48], [-12.1, 4.91, 6.64], [-8.77, 4.92, 6.64], [-13.91, 7.22, 8.37], [-13.91, 2.61, 8.37], [-10.43, 4.92, 8.26], [-10.43, 2.58, 8.27], [-10.44, 7.26, 8.26], [-8.79, 4.92, 9.94], [-12.07, 4.92, 9.94], [-8.59, 9.83, 10.06], [-12.27, 0.0, 10.06], [-10.43, 2.47, 11.75], [-10.43, 7.37, 11.74], [-13.91, 0.0, 11.73], [-13.91, 7.5, 11.75], [-13.91, 2.33, 11.74], [-12.26, 0.0, 13.38], [-8.6, 0.0, 13.38], [-12.08, 4.92, 13.56], [-8.78, 4.92, 13.56], [-13.91, 7.38, 15.21], [-13.91, 2.46, 15.21], [-10.43, 4.92, 15.21], [-10.43, 2.58, 15.21], [-10.43, 7.25, 15.21], [-8.78, 4.92, 16.86], [-12.08, 4.92, 16.86], [-8.6, 0.0, 17.04], [-12.26, 0.0, 17.04], [-10.43, 2.46, 18.69], [-10.43, 7.38, 18.69], [-13.91, 0.0, 18.69], [-13.91, 7.5, 18.69], [-13.91, 2.33, 18.69], [-12.26, 0.0, 20.34], [-8.6, 0.0, 20.34], [-12.08, 4.92, 20.52], [-8.78, 4.92, 20.52], [-0.05, 7.36, 22.08], [-13.88, 2.49, 22.04], [-10.42, 4.92, 22.23], [-10.4, 2.58, 22.19], [-10.46, 7.26, 22.15], [-8.67, 4.98, 23.96], [-12.12, 4.89, 23.96], [-8.58, 9.74, 24.21], [-12.41, 0.17, 24.68], [-10.17, 2.47, 25.34], [-10.5, 7.39, 25.28], [-0.16, 9.05, 26.04], [-13.46, 5.23, 27.71], [-1.16, 1.93, 27.73], [-12.35, 8.68, 27.68], [-8.6, 9.7, 27.55], [-1.11, 1.89, 38.29], [-0.73, 9.61, 35.55], [-2.82, 9.92, 32.51], [-0.63, 9.45, 29.61], [-3.64, 4.57, 38.29], [-3.26, 2.45, 35.55], [-5.37, 2.74, 32.54], [-3.24, 2.23, 29.64], [-2.38, 8.15, 38.29], [-1.99, 6.03, 35.55], [-4.04, 6.3, 32.48], [-1.8, 5.82, 29.49], [-7.44, 3.68, 38.29], [-7.05, 1.56, 35.55], [-9.15, 1.88, 32.51], [-7.01, 1.34, 29.64], [-6.17, 7.25, 38.29], [-5.79, 5.14, 35.55], [-7.88, 5.46, 32.51], [-5.73, 4.9, 29.61], [-4.91, 1.0, 38.29], [-4.52, 8.71, 35.55], [-6.57, 8.98, 32.49], [-4.41, 8.47, 29.57], [-11.23, 2.78, 38.29], [-10.85, 0.66, 35.55], [-12.91, 0.93, 32.54], [-10.77, 0.49, 29.59], [-9.96, 6.36, 38.29], [-9.58, 4.24, 35.55], [-11.65, 4.53, 32.58], [-9.48, 4.08, 29.66], [-8.7, 0.1, 38.29], [-8.32, 7.82, 35.55], [-10.36, 8.17, 32.54], [-8.23, 7.62, 29.62], [-13.76, 5.47, 38.29], [-13.38, 3.35, 35.55], [-1.56, 3.65, 32.49], [-13.26, 3.13, 29.68], [-12.49, 9.04, 38.29], [-12.11, 6.92, 35.55], [-0.34, 7.21, 32.5], [-11.99, 6.69, 29.76]], "largest_force_eV_per_A": 0.055}, "notes_on_the_results": {"warnings": ["Rb₂PtCl₆'s bare levels, and so the dipole, are those of its partly filled plane, and may be far from a real surface's. So may the line-up, where the crystals hardly bond.", "The Fermi level has reached r²SCAN's own conduction band, whose carriers hold it back, so the barriers are less sure. The edges are read just behind the relaxed atoms.", "The joined cell has rearranged, moving an atom of Cl in Rb₂PtCl₆ by 3.1 Å, and another search could end elsewhere.", "The crystals have begun to react or mix, and the values include that. These atoms have lost at least half of their shortest bonds to their own crystal, and are bonded to the other: 4 Cl of Rb₂PtCl₆ (from Pt to Pr)."]}, "run_times": ["structure search with the learned potential PET-MAD and D3 (152 atoms): 306 s on 16 vCPUs (Intel Xeon).", "r²SCAN+rVV10 potentials and edges of a bulk crystal in our DFT code (9 atoms): 17 s on 16 vCPUs (Intel Xeon).", "HSE06 band edges of a bulk crystal in our DFT code (9 atoms): 9 s on 16 vCPUs (AMD EPYC).", "r²SCAN+rVV10 relaxation of a slab in our DFT code, 2 runs (108 to 152 atoms): 74 to 1,101 s each on 16 vCPUs (AMD EPYC).", "r²SCAN+rVV10 single point of a slab in our DFT code, 2 runs (108 to 152 atoms): 114 to 439 s each on 16 vCPUs (Intel Xeon).", "r²SCAN+rVV10 relaxation of a slab in our DFT code (44 atoms): 292 s on 16 vCPUs (AMD EPYC).", "r²SCAN+rVV10 single point of a slab in our DFT code (44 atoms): 129 s on 16 vCPUs (Intel Xeon)."]}